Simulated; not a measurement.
{"formula": "Cs4GaBr7", "space_group": "C2", "property": "Bader charges", "method": {"name": "r²SCAN+rVV10, with Bader's analysis of the density", "program": "our DFT code", "known_error": "In our tests on over 100 crystals, our DFT code's and VASP's mean charges of an element differed by 0.01 e in the median, and by about 0.3 e at most, in perchlorates, where our DFT code's match a calculation with all the electrons."}, "notes": ["Sites are numbered by element in the order of the structure's list, and are given only where an element's atoms differ by 0.05 e or more.", "A Bader charge is not an oxidation state: in a salt it's usually smaller, and in an alloy it also counts how the atoms share the space.", "Our own script averages the atoms' charges, and gives any maximum of the density on a bond between two like atoms of a non-metal or metalloid to those atoms.", "The remaining notes are on the crystal's structure and ground state.", "The gap of a halide in r²SCAN+rVV10 is typically 25 to 35% too narrow, by our tests."], "structure": {"cell": {"a": 15.051, "b": 7.145, "c": 10.45, "beta": 119.95}, "sites": [["Cs", "4c", 0.1328, 0.0078, 0.8249], ["Cs", "4c", 0.148, 0.5, 0.5171], ["Ga", "2a", 0, 0.4866, 0], ["Br", "2a", 0, 0.8128, 0], ["Br", "4c", 0.0966, 0.5018, 0.8324], ["Br", "4c", 0.122, 0.9979, 0.4782], ["Br", "4c", 0.1345, 0.3057, 0.1766]], "relaxed_in": "r²SCAN+rVV10", "starting_structure": "a guess, made by putting other elements into a known structure and scaling its cell"}, "values": {"mean_charges_e": {"Cs": 0.84, "Ga": 1.42, "Br": -0.68}, "charges_of_unlike_sites_e": {"Br1": -0.54, "Br2": -0.74, "Br3": -0.82, "Br4": -0.56}, "mean_basin_volumes_Å3": {"Cs": 39.8, "Ga": 12.2, "Br": 42.2}}, "ground_state": {"method": "r²SCAN+rVV10", "program": "our DFT code", "energy_above_hull_meV_per_atom": 84, "magnetic_order": "none"}, "notes_on_the_results": {"notes": ["The basins leave out 4% of the cell, where the density is under 0.001 electrons per bohr³."]}, "run_times": {"this_property": ["Our DFT code, r²SCAN+rVV10 single point with Bader charges (12 atoms, 100 k-points): 29 s on 16 vCPUs (Intel Xeon)."]}}